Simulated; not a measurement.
{"formula": "YMn5Al7", "space_group": "Cm", "property": "altermagnetism and spin splitting", "method": {"name": "r²SCAN", "program": "dft", "known_error": "Its classing of a given order agreed with a second analysis for all 137 antiferromagnets in our tests, so it is as sure as the calculated order and structure."}, "notes": ["The remaining notes are on the crystal's structure and ground state.", "A non-collinear magnetic order, of which none was calculated, may be lower.", "r²SCAN can give a metal moments that are too large, or that the real one lacks, and can choose the wrong order.", "r²SCAN's large moments on Mn made several metals' volumes over 5% too large in our tests."], "structure": {"cell": {"a": 10.245, "b": 8.85, "c": 5.179, "beta": 120.2}, "sites": [["Y", "2a", 0, 0, 0], ["Mn", "2a", 0.2275, 0, 0.7201], ["Mn", "4b", 0.246, 0.2467, 0.5033], ["Mn", "4b", 0.2505, 0.2553, 0.0024], ["Al", "2a", 0.3363, 0, 0.3089], ["Al", "2a", 0.6498, 0, 0.6535], ["Al", "2a", 0.7701, 0, 0.2767], ["Al", "4b", 0.4963, 0.1542, 0.003], ["Al", "4b", 0.498, 0.2814, 0.5115]], "relaxed_in": "r²SCAN", "starting_structure": "a guess, made by putting other elements into a structure that a learned potential had relaxed, and scaling its cell"}, "values": {"is_altermagnet": false, "largest_spin_moment_within_a_sphere_μB": 3.26}, "ground_state": {"method": "r²SCAN", "program": "dft", "energy_above_hull_meV_per_atom": 60, "magnetic_order": "antiferromagnetic"}, "notes_on_the_results": {"notes": ["In the calculated order, spins are opposed in all of the Mn1–Mn2 pairs at 2.51 Å and in all of the Mn2–Mn3 pairs at 2.56 Å. An element's sites are numbered as they come in the structure. The real crystal's pattern can be another.", "It isn't an altermagnet, since a translation takes one spin's atoms to the other's, which makes the two spins' bands the same at every k-point. None of the orders that were searched is one.", "The remaining notes are on the crystal's structure and ground state.", "The crystal's relaxation began in space group Imm2 with 13 atoms in the primitive cell, and didn't keep that symmetry."]}}